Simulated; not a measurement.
{"formula": "PaSe2S", "space_group": "P2_1/m", "property": "Bader charges", "method": {"name": "r²SCAN+rVV10, with Bader's analysis of the density", "program": "our DFT code", "known_error": "In our tests on over 100 crystals, our DFT code's and VASP's mean charges of an element differed by 0.01 e in the median, and by about 0.3 e at most, in perchlorates, where our DFT code's match a calculation with all the electrons."}, "notes": ["A Bader charge is not an oxidation state: in a salt it's usually smaller, and in an alloy it also counts how the atoms share the space.", "Our own script averages the atoms' charges, and gives any maximum of the density on a bond between two like atoms of a non-metal or metalloid to those atoms.", "Electrons between the atoms, as in an electride, count as an atom's unless the density has a maximum there.", "The values leave out spin–orbit coupling.", "The remaining notes are on the crystal's structure and ground state.", "Few compounds of Pa have been made, so a missing competing phase is likelier than usual."], "caution": "The crystal's structure or ground state is in some doubt; see the notes after the results.", "structure": {"cell": {"a": 5.405, "b": 3.978, "c": 9.178, "beta": 98.5}, "sites": [["Pa", "2e", 0.2095, 0.25, 0.3388], ["Se", "2e", 0.0867, 0.25, 0.8283], ["Se", "2e", 0.5793, 0.25, 0.8293], ["S", "2e", 0.7375, 0.25, 0.4511]], "relaxed_in": "r²SCAN+rVV10", "starting_structure": "a guess, made by putting other elements into another crystal's structure, and relaxing or resizing it with learned potentials"}, "values": {"mean_charges_e": {"Pa": 2.19, "Se": -0.55, "S": -1.09}, "mean_basin_volumes_Å3": {"Pa": 18.9, "Se": 27.9, "S": 23.0}}, "ground_state": {"method": "r²SCAN+rVV10", "program": "our DFT code", "energy_above_hull_meV_per_atom": 0, "magnetic_order": "ferromagnetic", "kind_of_order_is_decided_in_this_method": false}, "notes_on_the_results": {"notes": ["The remaining notes are on the crystal's structure and ground state.", "The magnetic order is undecided, since the lowest states are too close to rank with confidence. DFT often gives a metal weak moments that the real one lacks, so this one's may not be real."]}, "run_times": {"this_property": ["Our DFT code, r²SCAN+rVV10 single point with Bader charges (8 atoms, 448 k-points, spin-polarised): 50 s on 16 vCPUs (AMD EPYC)."]}}